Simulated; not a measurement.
{"formula": "FrTl3Cl4", "space_group": "Cmmm", "property": "Bader charges", "method": {"name": "r²SCAN+rVV10, with Bader's analysis of the density", "program": "our DFT code", "known_error": "In our tests on over 100 crystals, our DFT code's and VASP's mean charges of an element differed by 0.01 e in the median, and by about 0.3 e at most, in perchlorates, where our DFT code's match a calculation with all the electrons."}, "notes": ["A Bader charge is not an oxidation state: in a salt it's usually smaller, and in an alloy it also counts how the atoms share the space.", "Our own script averages the atoms' charges, and gives any maximum of the density on a bond between two like atoms of a non-metal or metalloid to those atoms.", "The values leave out spin–orbit coupling.", "The remaining notes are on the crystal's structure and ground state.", "Nearly all the compounds of Fr from which the hull is built are copies of like elements' compounds, so a missing competing phase is likelier than usual.", "Without spin–orbit coupling, the gap in r²SCAN+rVV10 of a halide of Tl or Pb is typically about 10% too narrow.", "With spin–orbit coupling a gap in r²SCAN+rVV10 is usually too narrow, so it needn't be nearer the real one than the gap without."], "structure": {"cell": {"a": 9.257, "b": 13.084, "c": 4.625}, "sites": [["Fr", "2a", 0, 0, 0], ["Tl", "2b", 0.5, 0, 0], ["Tl", "4f", 0.25, 0.25, 0.5], ["Cl", "4h", 0.2694, 0, 0.5], ["Cl", "4i", 0, 0.259, 0]], "relaxed_in": "r²SCAN+rVV10", "starting_structure": "a guess, made by putting other elements into another crystal's structure, with its cell estimated from like compounds, by learned potentials and a fit to DFT's volumes"}, "values": {"mean_charges_e": {"Fr": 0.86, "Tl": 0.73, "Cl": -0.76}, "mean_basin_volumes_Å3": {"Fr": 41.6, "Tl": 33.5, "Cl": 34.3}}, "ground_state": {"method": "r²SCAN+rVV10", "program": "our DFT code", "energy_above_hull_meV_per_atom": 60, "magnetic_order": "none"}, "run_times": {"this_property": ["Our DFT code, r²SCAN+rVV10 single point with Bader charges (8 atoms, 128 k-points): 44 s on 4 vCPUs (Intel Xeon)."]}}